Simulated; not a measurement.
{"formula": "SrGaCmO4", "space_group": "I4mm", "property": "effective masses", "method": {"name": "r²SCAN without spin–orbit coupling or phonons, as the bare bands' conductivity masses, averaged over each edge's carriers at 300 K", "program": "The DFT code and BoltzTraP2 26.3.1", "known_error": "We have no test on magnets or on f bands, whose masses depend strongly on the functional."}, "notes": ["A carrier's mass is the harmonic mean over directions.", "The distance to the next band is the least at one k-point, among the states within 0.1 eV of the edge.", "The masses are averaged over magnetic domains.", "The moments are held in their order, which a real crystal may have lost at 300 K. Another order, even of nearly the same energy, can halve or double a heavy mass.", "In reality an actinide's 5f bands are much changed by spin–orbit coupling and by correlation, which are left out, so the figures for any edge that is made of them are only a rough guide.", "The remaining notes are on the crystal's structure and ground state.", "Nearly all the compounds of Cm from which the hull is built are copies of like elements' compounds, so a missing competing phase is likelier than usual.", "The gap in r²SCAN is typically 20 to 30% too narrow, by our tests.", "With spin–orbit coupling a gap in r²SCAN is usually too narrow, so it needn't be nearer the real one than the gap without.", "r²SCAN can choose the wrong magnetic order, or give one to a crystal that really has none."], "structure": {"cell": {"a": 3.818, "c": 12.386}, "sites": [["Sr", "2a", 0, 0, 0], ["Ga", "2a", 0, 0, 0.3615], ["Cm", "2a", 0, 0, 0.716], ["O", "2a", 0, 0, 0.1919], ["O", "2a", 0, 0, 0.5269], ["O", "4b", 0, 0.5, 0.3484]], "relaxed_in": "r²SCAN", "starting_structure": "a guess, made by putting other elements into another crystal's structure, with its cell estimated from like compounds, by learned potentials and a fit to DFT's volumes"}, "values": {"electron_mass_mₑ": 1.1, "electron_masses_by_direction_mₑ": {"in the ab plane": 0.98, "along c": 1.4}, "electron_density_of_states_mass_mₑ": 1.0, "effective_density_of_conduction_states_at_300_K_per_cm3": 2.6e+19, "distance_to_the_next_conduction_band_of_its_spin_eV": 0.36, "hole_mass_mₑ": 2.4, "hole_masses_by_direction_mₑ": {"in the ab plane": 2.1, "along c": 3.2}, "hole_density_of_states_mass_mₑ": 5.5, "effective_density_of_valence_states_at_300_K_per_cm3": 3.2e+20, "distance_to_the_next_valence_band_of_its_spin_eV": 0.03}, "ground_state": {"method": "r²SCAN", "program": "dft", "energy_above_hull_meV_per_atom": 27, "magnetic_order": "antiferromagnetic"}, "notes_on_the_results": {"notes": ["The magnetic cell is twice as large as the crystal's primitive cell. That folds the bands, so the next band can be the same one, brought from another wavevector."]}, "run_times": {"this_property": ["r²SCAN single point with band energies, 5 runs (14 atoms, 200 k-points, spin-polarised): from 37 s (bands at 62 k-points) to 2.1 min (bands at 320 k-points) on 16 vCPUs (Intel Xeon), summing to 6.9 min.", "BoltzTraP2, band interpolation and Boltzmann transport (14 atoms, 12 bands, 548 irreducible k-points): 8 s on 4 vCPUs (Intel Xeon).", "Together these used 1.8 vCPU-hours."]}}